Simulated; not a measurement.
{"series": "The size of vanadium on a site of Al in crystals with a gap, at the charge +1", "what_changes": "the host", "about": "These values are gathered from the members' own records, and the series may have further members that aren't given here. A pair of members is compared in the methods that have both. The methods disagree on it if two put it in opposite orders, each by more than any stated margin, and it's otherwise too close to tell if one is within that margin. Signs are counted likewise. A percentage is null where the mean size is within the margin. Agreement between methods doesn't show that they're right.", "quantities": [{"quantity": "the relaxation volume with the Fermi level tied to the conduction band's edge, in Å³", "methods_and_checks": ["Plane-wave PAW DFT, from supercells' stresses, with each method on its own lattice. Against measurements, and as a share of their mean size, HSE06 missed the volumes of 12 dopants in Si, Ge, GaAs and diamond by 20% on average, the pressure shifts of 16 levels in Si, Ge, GaAs and InP by 19%, and the traceless dipoles of 6 defects in Si and diamond by 26%, with every clear sign right. Most of those levels' shifts are largely the band's own. No other host was checked, and so no oxide or nitride."], "members": [{"member": "rhombohedral LaAlO3", "HSE06": 1.8, "DD-r²SCAN": 2.1, "r²SCAN": 2.6}, {"member": "wurtzite AlN", "HSE06": 8.4, "DD-r²SCAN": 8.5, "r²SCAN": 8.5}, {"member": "α-Al2O3", "HSE06": 11.2, "DD-r²SCAN": 11.1, "r²SCAN": 11.3}], "agreement": {"margin": 0.7, "all methods": {"on_each_member's_sign": {"agree": 3, "disagree": 0}, "on_each_pair's_order": {"agree": 3, "disagree": 0}}, "DD-r²SCAN against HSE06": {"on_each_member's_sign": {"agree": 3, "disagree": 0}, "on_each_pair's_order": {"agree": 3, "disagree": 0}, "mean_difference": 0.1, "mean_absolute_difference_as_percent_of_the_mean_size": 2.3, "mean_absolute_difference_in_changes_between_members_as_percent_of_their_mean_size": 4.3}, "r²SCAN against HSE06": {"on_each_member's_sign": {"agree": 3, "disagree": 0}, "on_each_pair's_order": {"agree": 3, "disagree": 0}, "mean_difference": 0.333, "mean_absolute_difference_as_percent_of_the_mean_size": 4.7, "mean_absolute_difference_in_changes_between_members_as_percent_of_their_mean_size": 7.4}}}]}